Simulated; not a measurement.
{"formula": "Sc2V4In3C3", "space_group": "C2/c", "property": "magnetic ground state among collinear orders", "method": {"name": "r²SCAN", "program": "dft", "known_error": "On metals of V to Ni other than oxides and halides in our tests, it told rightly whether a magnet has a net moment or is an antiferromagnet in 82 of 96, made strong magnets' net moments 14% too large on average, and gave moments to 13 of 22 that have no magnetic order. Its competing phases and elements may have used any of our builds. Put on one zero, their energies agreed within 0.13 meV per atom in nine of ten, but about one magnetic run in fifty ended in another state."}, "structure": {"cell": {"a": 9.427, "b": 5.442, "c": 14.104, "beta": 103.08}, "sites": [["Sc", "8f", 0.0444, 0.0779, 0.9036], ["V", "8f", 0.1073, 0.4063, 0.0694], ["V", "8f", 0.2319, 0.4229, 0.4307], ["In", "4e", 0, 0.5225, 0.25], ["In", "8f", 0.1991, 0.1157, 0.2529], ["C", "4c", 0.25, 0.25, 0], ["C", "8f", 0.0877, 0.2629, 0.4999]], "relaxed_in": "r²SCAN", "starting_structure": "a guess, made by putting other elements into a known structure and scaling its cell"}, "values": {"magnetic_order": "none", "kind_of_order_is_decided_in_this_method": true, "net_moment_μB_per_formula_unit": 0.0}, "ground_state": {"method": "r²SCAN", "program": "dft", "energy_above_hull_meV_per_atom": 43}, "notes_on_the_results": {"notes": ["No lower state came from starting with parallel or opposed spins. The first, coarse run had moments, which died in the relaxation."]}}